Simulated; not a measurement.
{"material": "amorphous Si₅₆La₂₇Al₁₇ oxynitride with 30% N", "family": "silicate, aluminate and oxynitride glasses", "design": {"Al": 17, "Mg": 0, "Sr": 0, "La": 27, "Y": 0, "Sc": 0, "Ta": 0, "Ti": 0, "nitrogen": 30}, "nominal_atomic_percent": {"Si": 21.98, "La": 10.6, "Al": 6.67, "O": 42.53, "N": 18.23}, "method": "One small cell of this glass, which a learned potential quenched from the melt. r²SCAN in the DFT code relaxed the atoms without spin, in a cell whose volume the potential had set, and HSE06 was run on the result. A gap lies between a cell's highest filled and lowest empty levels at Γ, so tail and defect states count. The formation energy is from the elements' crystals and O₂ and N₂ molecules, with no correction. The quench is many orders of magnitude faster than any real melt's, and the glass has no hydrogen or pores, so a deposited film may be denser or lighter. This composition may crystallise, unmix or lose nitrogen when it is really melted.", "check_against_measurements": "None of these values has been checked against measurements.", "atoms_in_the_cell": {"Al": 6, "La": 8, "N": 14, "O": 34, "Si": 17}, "shows_crystalline_order": false, "formation_energy_ev_per_atom": -2.579, "r2scan_gap_ev": 3.91, "hse06_gap_ev": 4.909, "relaxation": {"converged": true, "steps": 13, "energy_change_ev": -0.172, "largest_force_left_ev_per_angstrom": 0.032}, "structure_from_the_learned_potential": {"cubic_cell_side_angstrom": 10.195, "positions_angstrom": {"Al": [[9.563, 7.348, 8.353], [7.173, 6.033, 10.051], [6.438, 6.153, 5.483], [5.608, 0.507, 1.263], [4.832, 7.593, 0.447], [9.716, 6.789, 2.144]], "La": [[9.196, 3.78, 7.969], [3.833, 2.483, 3.206], [2.743, 1.108, 6.555], [9.822, 0.244, 0.076], [2.162, 9.214, 3.07], [6.308, 9.476, 8.117], [2.882, 7.598, 7.078], [7.439, 1.992, 4.249]], "N": [[5.424, 5.625, 1.027], [5.899, 1.878, 10.15], [10.077, 4.818, 2.036], [1.954, 9.227, 0.142], [3.411, 6.705, 9.806], [7.848, 4.199, 0.132], [7.692, 6.816, 1.738], [1.286, 6.85, 1.456], [3.193, 1.693, 9.492], [5.55, 6.124, 3.821], [0.452, 4.861, 5.382], [2.687, 5.42, 3.402], [2.654, 4.179, 0.968], [9.137, 9.126, 8.138]], "O": [[7.399, 3.002, 6.533], [7.2, 8.886, 3.526], [9.976, 7.069, 3.883], [5.232, 2.968, 5.03], [4.692, 9.484, 10.151], [3.712, 0.539, 1.693], [9.976, 7.257, 6.489], [0.912, 3.326, 9.146], [6.222, 7.478, 9.481], [0.415, 2.322, 6.553], [9.39, 8.698, 1.809], [4.99, 2.428, 7.53], [6.602, 0.207, 5.706], [4.424, 4.12, 9.246], [7.066, 9.638, 1.058], [1.014, 7.147, 8.879], [2.145, 3.233, 4.873], [8.923, 9.392, 5.332], [1.233, 1.717, 1.047], [8.122, 5.702, 5.309], [3.315, 7.78, 4.584], [9.717, 2.502, 4.038], [8.483, 6.128, 8.806], [3.014, 5.514, 6.187], [8.384, 1.78, 9.143], [8.404, 2.273, 1.534], [4.097, 9.494, 7.364], [4.084, 7.766, 2.165], [2.87, 0.71, 4.339], [6.681, 7.855, 6.02], [5.855, 1.407, 2.748], [5.768, 5.047, 6.674], [7.408, 4.375, 2.752], [1.221, 9.44, 6.422]], "Si": [[2.164, 4.935, 4.99], [3.971, 6.742, 3.497], [5.831, 3.445, 6.469], [7.3, 9.084, 5.134], [0.451, 3.111, 5.162], [1.919, 7.489, 0.023], [1.585, 5.218, 1.955], [9.616, 6.213, 5.178], [9.864, 9.046, 6.607], [1.929, 2.796, 0.058], [4.679, 2.526, 9.152], [3.222, 0.13, 0.159], [6.444, 5.711, 2.426], [7.763, 8.54, 2.035], [8.663, 3.97, 1.682], [3.955, 5.162, 0.198], [7.479, 2.526, 0.084]]}}, "structure_relaxed_by_dft": {"cubic_cell_side_angstrom": 10.195, "positions_angstrom": {"Al": [[9.578, 7.367, 8.311], [7.214, 6.052, 10.011], [6.461, 6.129, 5.479], [5.616, 0.515, 1.32], [4.837, 7.599, 0.407], [9.697, 6.814, 2.128]], "La": [[9.189, 3.739, 8.02], [3.843, 2.478, 3.154], [2.817, 1.112, 6.527], [9.89, 0.405, 0.049], [2.137, 9.249, 3.027], [6.333, 9.531, 8.121], [2.893, 7.587, 7.027], [7.464, 1.982, 4.311]], "N": [[5.386, 5.63, 1.035], [5.836, 1.927, 0.049], [10.057, 4.821, 2.03], [1.957, 9.229, 0.134], [3.407, 6.707, 9.791], [7.812, 4.21, 0.109], [7.684, 6.83, 1.717], [1.244, 6.862, 1.398], [3.172, 1.688, 9.558], [5.546, 6.138, 3.821], [0.485, 4.898, 5.348], [2.666, 5.463, 3.336], [2.573, 4.197, 0.898], [9.175, 9.153, 8.129]], "O": [[7.395, 2.998, 6.562], [7.213, 8.884, 3.524], [9.954, 7.107, 3.86], [5.218, 2.951, 5.067], [4.696, 9.46, 10.081], [3.794, 0.453, 1.706], [9.96, 7.281, 6.464], [0.639, 2.823, 9.446], [6.24, 7.467, 9.463], [0.484, 2.405, 6.611], [9.38, 8.739, 1.768], [5.0, 2.413, 7.579], [6.617, 0.176, 5.741], [4.412, 4.132, 9.235], [7.029, 9.636, 1.065], [1.036, 7.152, 8.819], [2.154, 3.251, 4.823], [8.932, 9.414, 5.316], [1.436, 1.635, 1.388], [8.137, 5.673, 5.286], [3.296, 7.807, 4.537], [9.715, 2.509, 4.106], [8.54, 6.119, 8.789], [3.069, 5.523, 6.089], [8.229, 1.738, 9.13], [8.4, 2.29, 1.51], [4.102, 9.509, 7.34], [4.095, 7.775, 2.129], [2.883, 0.726, 4.313], [6.706, 7.832, 6.012], [5.879, 1.425, 2.792], [5.783, 5.042, 6.686], [7.393, 4.386, 2.738], [1.241, 9.458, 6.381]], "Si": [[2.183, 4.948, 4.92], [3.97, 6.77, 3.463], [5.826, 3.438, 6.492], [7.312, 9.066, 5.135], [0.482, 3.146, 5.177], [1.91, 7.497, 10.175], [1.547, 5.24, 1.917], [9.625, 6.22, 5.155], [9.883, 9.068, 6.585], [1.905, 2.674, 0.231], [4.648, 2.534, 9.196], [3.257, 0.091, 0.168], [6.428, 5.723, 2.412], [7.766, 8.557, 2.021], [8.64, 3.99, 1.668], [3.928, 5.164, 0.192], [7.425, 2.541, 0.104]]}}, "run_times": ["a learned potential's quench at 7 K/ps in LAMMPS, 4 melts to a run, 4 runs (400 atoms): 4,439 to 5,002 s each on 4 vCPUs (AMD EPYC).", "a learned potential's quench of 6 small cells in LAMMPS (79 atoms): 218 s on 4 vCPUs (AMD EPYC).", "r²SCAN relaxation, 6 runs (79 atoms): 48 to 125 s each on 16 vCPUs (Intel Xeon).", "r²SCAN single point, 6 runs (79 atoms): 10 to 25 s each on 16 vCPUs (Intel Xeon).", "HSE06 single point, 6 runs (79 atoms): 18 to 32 s each on 16 vCPUs (Intel Xeon)."]}